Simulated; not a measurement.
{"formula": "Y5AuSb2", "space_group": "Pnma", "property": "orbital make-up of the electronic states", "method": {"name": "r²SCAN+rVV10, with Löwdin's projections of the states", "program": "our DFT code", "known_error": "In our tests on 61 crystals, our DFT code and VASP agreed within 0.05 eV on a centre and 1 point on a share nine times in ten, but another choice of orbitals often changes a share by 10 to 60% of itself, and typically moves a centre by 0.1 eV, or by 0.3 for an early metal's d and 0.7 for a metal's p."}, "notes": ["Our DFT code projects the states on free atoms' orbitals, made orthogonal by Löwdin's method, and our own script averages over energy, so counts and shares are approximate.", "A shell's centre is the mean energy of the middle 80% of its filled states, over all its element's atoms, and its marks are the means around their 10% and 90% points. Its count includes its share of the bonds, so a formally empty shell has one too.", "Energies are from the Fermi level, and states are counted down to −12 eV, or −17 for Y 4d, Sb 5s and Sb 5p. A shell may have gaps between its marks, so its centre is a mean and needn't be a level. Weight in a distant band can pull a mark far out, and the centre too.", "Densities of states are of both spins, and are converged to about 5%, except beside narrow peaks and in dips. Those at the Fermi level are averaged over about 0.1 eV, so beside a steep edge they take in its tail.", "The rest of the states lies in shells that aren't named, such as most elements' outer s, or in no orbital, as between the atoms. Most metals' empty p shells aren't projected on, so their neighbours' counts and shares take in part of that weight.", "The d shell of Y is wide enough to take in part of the neighbours' states, so its weight in the filled states and at the Fermi level can be too high.", "These states are calculated without spin–orbit coupling, which would split Au 5d and Sb 5p."], "caution": "The crystal's structure or ground state is in some doubt; see the notes after the results.", "values": {"filled_shells": {"Y 4d": {"electrons_per_atom": 2.1, "centre_eV": -2.03, "lower_mark_eV": null, "upper_mark_eV": -0.3}, "Au 5d": {"electrons_per_atom": 9.4, "centre_eV": -5.37, "lower_mark_eV": -5.5, "upper_mark_eV": -5.1}, "Sb 5s": {"electrons_per_atom": 1.5, "centre_eV": -9.95, "lower_mark_eV": -10.3, "upper_mark_eV": -9.0}, "Sb 5p": {"electrons_per_atom": 3.9, "centre_eV": -3.19, "lower_mark_eV": -4.4, "upper_mark_eV": -2.0}}, "states_at_the_fermi_level_per_eV_per_atom": 0.75, "mean_states_per_eV_per_atom_in_ranges_from_the_fermi_level": {"−1.5 to 0 eV": 0.62, "−0.3 to 0 eV": 0.59, "0 to 0.3 eV": 0.87, "0 to 1.5 eV": 0.82}, "shares_at_the_fermi_level_percent": {"Y 4d": 79, "Sb 5p": 3, "Au 5d": 2, "the rest": 16}, "states_at_the_fermi_level_per_eV_per_atom_of_its_element": {"Y 4d": 0.95, "Au 5d": 0.098, "Sb 5s": 0.007, "Sb 5p": 0.077}}, "structure": {"cell": {"a": 12.16, "b": 8.992, "c": 8.029}, "sites": [["Y", "4c", 0.0014, 0.25, 0.0394], ["Y", "4c", 0.2167, 0.25, 0.3305], ["Y", "4c", 0.2986, 0.25, 0.8587], ["Y", "8d", 0.0702, 0.0487, 0.6851], ["Au", "4c", 0.4833, 0.25, 0.0866], ["Sb", "8d", 0.1738, 0.5076, 0.0628]], "relaxed_in": "r²SCAN+rVV10", "starting_structure": "a guess, made by putting other elements into another crystal's structure, and relaxing or resizing it with learned potentials"}, "ground_state": {"method": "r²SCAN+rVV10", "program": "our DFT code", "energy_above_hull_meV_per_atom": 2, "magnetic_order": "ferromagnetic", "kind_of_order_is_decided_in_this_method": false}, "notes_on_the_results": {"notes": ["Part of Y 4d lies far down, among the s bands, which pull its lower mark down to −6.0 eV, so that isn't given as a value.", "Within 1.5 eV of the Fermi level the density of states, per eV and atom and averaged over about 0.1 eV, is highest (1.01) at +0.35 eV. Within 1.5 eV of the Fermi level it is lowest (0.37) at −1.20 eV.", "The remaining notes are on the crystal's structure and ground state.", "The magnetic order is undecided, since the lowest states are too close to rank with confidence. DFT often gives a metal weak moments that the real one lacks, so this one's may not be real."]}, "run_times": {"this_property": ["Our DFT code, r²SCAN+rVV10 single point with density of states (32 atoms, 60 k-points, 384-point k-mesh for the density of states, spin-polarised): 19 min on 16 vCPUs (Intel Xeon)."]}}